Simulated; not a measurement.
{"series": "Pairs of B on a site of C with a defect between the sites in 4H-SiC, at the charge 0", "what_changes": "the partner", "about": "These values are gathered from the members' own records, and the series may have further members that aren't given here. A pair of members is compared in the methods that have both. The methods disagree on it if two put it in opposite orders, each by more than any stated margin, and it's otherwise too close to tell if one is within that margin. Signs are counted likewise. A percentage is null where the mean size is within the margin. Agreement between methods doesn't show that they're right.", "quantities": [{"quantity": "the relaxation volume, in Å³", "methods_and_checks": ["Plane-wave PAW DFT, from supercells' stresses, with each method on its own lattice. Against measurements, and as a share of their mean size, HSE06 missed the volumes of 12 dopants in Si, Ge, GaAs and diamond by 20% on average, the pressure shifts of 16 levels in Si, Ge, GaAs and InP by 19%, and the traceless dipoles of 6 defects in Si and diamond by 26%, with every clear sign right. Most of those levels' shifts are largely the band's own. No other host was checked, and so no oxide or nitride."], "members": [{"member": "an interstitial F", "HSE06": 14.3, "DD-r²SCAN": 14.3, "r²SCAN": 14.5}, {"member": "an interstitial H", "HSE06": 6.2, "DD-r²SCAN": 6.3, "r²SCAN": 6.4}], "agreement": {"margin": 0.7, "all methods": {"on_each_member's_sign": {"agree": 2, "disagree": 0}, "on_each_pair's_order": {"agree": 1, "disagree": 0}}, "DD-r²SCAN against HSE06": {"on_each_member's_sign": {"agree": 2, "disagree": 0}, "on_each_pair's_order": {"agree": 1, "disagree": 0}, "mean_difference": 0.05, "mean_absolute_difference_as_percent_of_the_mean_size": 0.5, "mean_absolute_difference_in_changes_between_members_as_percent_of_their_mean_size": 1.2}, "r²SCAN against HSE06": {"on_each_member's_sign": {"agree": 2, "disagree": 0}, "on_each_pair's_order": {"agree": 1, "disagree": 0}, "mean_difference": 0.2, "mean_absolute_difference_as_percent_of_the_mean_size": 2.0, "mean_absolute_difference_in_changes_between_members_as_percent_of_their_mean_size": 0.0}}}]}